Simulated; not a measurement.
{"formula": "Cm2CF2", "space_group": "P-3m1", "property": "magnetic ordering temperature, exchange couplings and magnons", "method": {"name": "r²SCAN fit to collinear orders' energies, with a classical Monte Carlo", "program": "The DFT code and UppASD 6.0.2", "known_error": "Our tests had too few crystals with such spins to give its error."}, "notes": ["The couplings are from the energies of collinear orders, with the relaxed crystal held. 21 runs were made, in cells of up to 20 atoms. The k-meshes have 30 to 144 points.", "The Curie–Weiss temperature is much rougher than an ordering temperature, and can have the wrong sign where couplings compete.", "With the same couplings, quantum spins S would have mean-field and Curie–Weiss temperatures (S + 1)/S times as large as these classical ones.", "The remaining notes are on the crystal's structure and ground state.", "Nearly all the compounds of Cm from which the hull is built are copies of like elements' compounds, so a missing competing phase is likelier than usual.", "The gap in r²SCAN is typically 20 to 30% too narrow, by our tests.", "With spin–orbit coupling a gap in r²SCAN is usually too narrow, so it needn't be nearer the real one than the gap without.", "r²SCAN can choose the wrong magnetic order, or give one to a crystal that really has none."], "structure": {"cell": {"a": 3.788, "c": 6.557}, "sites": [["Cm", "2d", "1/3", "2/3", 0.2129], ["C", "1a", 0, 0, 0], ["F", "2d", "1/3", "2/3", 0.6116]], "relaxed_in": "r²SCAN", "starting_structure": "a guess, made by putting other elements into another crystal's structure, with its cell estimated from like compounds, by learned potentials and a fit to DFT's volumes"}, "values": {"neel_temperature_K": null}, "ground_state": {"method": "r²SCAN", "program": "dft", "energy_above_hull_meV_per_atom": 0, "magnetic_order": "antiferromagnetic"}, "notes_on_the_results": {"notes": ["Because of the f moments of Cm, none of the figures below is given as a value.", "They are fitted to E = −Σ J e·e over pairs of unit vectors, so a positive J favours parallel spins. There are 7 couplings, out to 6.6 Å, which take in those of longer bonds. Of the couplings, 3 are too small to tell from none, and taken as none. The fit has no separate term for one bond within that reach, at 6.56 Å, so its coupling is either missing or taken in by others. The fit misses the energies by 0.36 meV per spin, where those energies span 16 meV per spin. So large a misfit could hide weak couplings that matter, so the results are rough. The spins are Cm 7.0 μB, by the orders' net moments. Spin–orbit coupling is left out, and the functional describes the f moments of Cm badly, so what follows may be far from the truth.", "The chief couplings in meV, each with the first atom's number of such neighbours and how their spins lie: Cm–Cm +5.62 (3 at 3.55 Å, 33% opposed), −0.91 (6 at 3.79 Å, 67% opposed), +0.36 (3 at 4.35 Å, 33% opposed), −1.51 (3 at 5.19 Å, opposed).", "All of one atom's couplings add up to: Cm +12.3 meV. In such a sum each counts as positive where it favours this order. In the model, parallel spins lie 2.2 meV per spin above this order, with the structure held.", "In the model this order is stable against every small turn, so no spiral, canting or other order lies lower.", "In a classical Monte Carlo (UppASD) it orders at 14 K, against 48 K in mean field. Couplings that oppose this order cancel 39% of those that favour it. The Monte Carlo's figure is sensitive to errors in that share. The Curie–Weiss temperature is +31 K for these classical spins.", "Magnons, by UppASD's linear spin-wave theory without anisotropy: their band is 7.3 meV wide, and long waves travel at 0.55 km/s in the fastest direction and 0.08 in the slowest."]}, "run_times": {"this_property": ["r²SCAN single point, 21 runs (spin-polarised): from 18 s (10 atoms, 54 k-points) to 2.8 min (20 atoms, 36 k-points) on 4 vCPUs (Intel Xeon), summing to 22 min.", "UppASD, classical Heisenberg Monte Carlo temperature scan with the model's ground state and spin waves (4 spins and 30 couplings per cell, supercells of some thousands of spins): 24 s on 16 vCPUs (AMD EPYC).", "Together these used 95 vCPU-minutes."]}}